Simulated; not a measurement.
{"material": "Fd-3m ZrMo₂(100) on I4/mcm AgAuF₄(100)", "family": "metals on semiconductors and insulators", "design": {"substrate": "AgAuF4", "film": "ZrMo2", "fit": 1}, "method": "One abrupt interface between two stoichiometric slabs in vacuum, at 0 K, with the film strained to the substrate. Indices are on the axes of each space group's standard setting. Each crystal was relaxed beforehand in r²SCAN+rVV10 in VASP. The learned potential PET-MAD ranked its faces and endings, and with D3 chose the arrangement, and but for magnetic metals and some other magnets set the film's thinning and inner displacements and each slab's far face, which DFT holds as they are. r²SCAN+rVV10 in our DFT code (PAW, 480 eV, dipole correction) relaxed up to 6 Å on each side of the interface, and the same atoms of each slab alone, for up to three pairs of endings. The values are those of the pair with the highest work of separation less the cost of its two cuts, which is the potential's less what the bare slabs gain in DFT. Band edges are those of the unstrained bulk crystals in HSE06, plus any spin–orbit shift from r²SCAN in VASP, lined up by the atoms' potentials in each slab's middle, and followed to the interface along any field there.", "check_against_measurements": {"summary": "The barriers were compared with published measurements on 249 pairs, whatever face was measured and with a pair's two barriers related by its measured gap, and were 0.45 eV off for electrons and 0.53 for holes (root mean square), with the largest misses on wide gaps. Their differences between two substrates under one metal beat predicting none, though for electrons only narrowly without the gaps of over 5 eV, but those between two metals on one substrate didn't: they were 0.44 eV off against 0.38, though 70% of those measured at 0.2 eV or more had the right sign. The works were compared with those of 62 pairs, mostly from liquid drops on ceramics or glass and then raised by 28% (the median by which the solid metals' calculated surface energies exceed their liquids' measured surface tensions), and were 0.76 J/m² too high on average, most of all on nitrides, SiC and diamond, and their differences were worse than predicting none (1.04 against 0.54 J/m²). The dipole is unchecked. Where two metals' barriers were calculated to differ by 0.65 eV or more, the measured difference was typically a third of that, so a ranking of metals is the calculation's, and may not hold in real contacts. The 25 electron barriers that were calculated at 0.6 eV or less, with 1.5 eV or more for holes, were 0.5 eV too low on average. About a fifth of the library was added after this comparison: most of its magnets, ordered alloys and semimetals, every crystal of over 24 atoms, and those with Pr, Nd or a noble gas. Eleven electron barriers with those metals, seven of them Cr's, were then 0.77 eV off, or 0.43 without Cr on BN, which was 2.2 eV too low. Three more were stopped unfinished.", "properties": {"electron barrier": {"bar": "missed, with an error in a change of substrate of 0.63 eV, against a bar of 0.40 and 1.31 for predicting no change", "least_change_taken_as_resolved": "0.65 eV"}, "hole barrier": {"bar": "missed, with an error in a change of substrate of 0.80 eV, against a bar of 0.40 and 1.71 for predicting no change", "least_change_taken_as_resolved": "0.8 eV"}}, "failed": {"a barrier's change between two metals on one substrate": "an error of 0.44 eV, against a bar of 0.40 and 0.38 for predicting no change", "work of separation": "an error in a change of 1.04 J/m², against a bar of 0.45 and 0.54 for predicting no change"}}, "known_limit": "Against measurements of liquid metals on crystals with a gap, this method's works of separation did worse than predicting no change. They are those of ideal, clean faces, and can be many times the measured ones, above all on diamond, SiC and nitrides. Our DFT code often warns that a k-mesh, which is shifted off Γ, lacks the crystal's symmetry. For 107 bulk crystals with that warning, the HSE06 gaps were within 0.1 eV of VASP's. Its effect on the slabs is untested.", "warnings": ["Nothing tests how far the two crystals would react in time, or whether this interface could be grown. Other faces, endings or oxygen contents can give very different values."], "caution": "Some of these results are doubtful; see the notes after them.", "substrate": {"formula": "AgAuF4", "space_group": "I4/mcm", "lattice_lengths_A": [5.623, 5.623, 10.803], "face": "(100)", "cells_in_the_ending": 1, "outer_planes_before_relaxing": "F₄, Ag₂Au₂ at 1.0 Å, F₄ at 2.0 Å, F₄ at 2.8 Å", "on_the_relaxed_bare_face": "each element's outermost atom lies at a depth of 0.0 Å for F, 0.9 Å for Au and 1.0 Å for Ag", "hse06_gap_eV": 2.3, "r2scan_rvv10_gap_without_spin_orbit_coupling_eV": 1.03, "spin_orbit_coupling_included": true, "bare_ionisation_energy_eV": 7.97, "bare_electron_affinity_eV": 5.67}, "film": {"formula": "ZrMo2", "space_group": "Fd-3m", "lattice_lengths_A": [7.587, 7.587, 7.587], "face": "(100)", "cells_in_the_ending": 1, "outer_planes_before_relaxing": "Zr, Mo₂ at 0.9 Å, Zr at 1.9 Å, Mo₂ at 2.8 Å", "on_the_relaxed_bare_face": "each element's outermost atom lies at a depth of 0.0 Å for Zr and 0.8 Å for Mo", "note": "The lattice lengths are the unstrained crystal's, and the bare levels the strained film's.", "bare_work_function_eV": 3.45}, "fit": "2 cells of ZrMo₂(100) on 1 of AgAuF₄(100), with [011] along [010], in 60.7 Å² and 138 atoms; the film is strained by +4.8% and +0.7% in the plane and −2.6% along its normal", "values": {"electron_barrier_eV": 0.86, "hole_barrier_eV": 1.44, "work_of_separation_J_per_m2": 6.93, "shortest_distance_across_A": 1.94, "interface_dipole_eV": -3.08}, "standard_errors": {}, "definitions": {"electron_barrier_eV": "The substrate's conduction edge less the Fermi level.", "hole_barrier_eV": "The Fermi level less the substrate's valence edge.", "work_of_separation_J_per_m2": "The energy to part the interface into two relaxed slabs, with the film still strained.", "shortest_distance_across_A": "The shortest distance between an atom of the substrate and one of the film.", "interface_dipole_eV": "How far joining raises the film's levels against the substrate's, from where a common vacuum level puts them."}, "search": ["the learned potential PET-MAD, with D3's dispersion, relaxed 32 placings of 2 pairs of endings, and has a work of separation of 6.74 J/m² for this one", "AgAuF₄ ends, before relaxing and in one cell of its face, in F₄, Ag₂Au₂ at 1.0 Å, F₄ at 2.0 Å, F₄ at 2.8 Å", "ZrMo₂ ends, before relaxing and in one cell of its face, in Zr, Mo₂ at 0.9 Å, Zr at 1.9 Å, Mo₂ at 2.8 Å"], "other_endings": [], "bonding": "shortest distance across 1.94 Å (Zr–F, the film's atom first); contacts within 1.17 times their covalent radii and 0.7 Å of both atoms' shortest: Zr–F 21.4 per nm² at 1.94–2.40 Å, Mo–F 9.9 per nm² at 2.09–2.43 Å, Mo–Au 6.6 per nm² at 2.69–2.80 Å, Mo–Ag 3.3 per nm² at 2.88 Å", "structure": {"cell_A": [[5.623, 0.0, 0.0], [0.0, 10.803, 0.0], [0.0, 0.0, 48.0]], "symbols": "F F F F Ag Ag Au Au F F F F F F F F Ag Ag Au Au F F F F F F F F Ag Ag Au Au F F F F F F F F Ag Ag Au Au F F F F F F F F Ag Ag Au Au F F F F F F F F Ag Ag Au Au F F F F F F F F Ag Ag Au Au F F F F F F F F Ag Ag Au Au F F F F Mo Mo Zr Mo Mo Zr Mo Mo Zr Mo Mo Zr Mo Mo Zr Mo Mo Zr Mo Mo Zr Mo Mo Zr Mo Mo Zr Mo Mo Zr Mo Mo Zr Mo Mo Zr Mo Mo Zr Mo Mo Zr", "substrate_atoms": 96, "positions_from_the_learned_potential_A": [[1.2, 6.76, 6.91], [4.45, 9.42, 6.91], [1.19, 4.03, 6.91], [4.43, 1.35, 6.91], [2.81, 2.69, 7.88], [2.81, 8.1, 7.89], [0.16, 5.4, 7.8], [5.47, 10.8, 7.8], [4.7, 4.04, 8.71], [0.91, 1.36, 8.71], [4.72, 6.76, 8.71], [0.93, 9.44, 8.71], [3.75, 1.38, 9.76], [1.87, 4.01, 9.76], [3.76, 9.42, 9.77], [1.87, 6.78, 9.76], [0.0, 8.1, 10.67], [5.62, 2.7, 10.67], [2.78, 10.8, 10.73], [2.85, 5.4, 10.73], [1.8, 9.42, 11.7], [3.82, 6.78, 11.69], [1.8, 1.38, 11.7], [3.82, 4.02, 11.7], [0.98, 6.78, 12.6], [4.64, 9.42, 12.6], [0.98, 4.02, 12.6], [4.64, 1.38, 12.6], [2.81, 2.7, 13.58], [2.81, 8.1, 13.58], [5.62, 5.4, 13.58], [5.62, 0.0, 13.58], [4.64, 4.02, 14.56], [0.98, 1.38, 14.56], [4.64, 6.78, 14.56], [0.98, 9.42, 14.56], [3.79, 1.38, 15.41], [1.83, 4.02, 15.41], [3.79, 9.42, 15.41], [1.83, 6.78, 15.41], [5.62, 8.1, 16.39], [5.62, 2.7, 16.39], [2.81, 0.0, 16.39], [2.81, 5.4, 16.39], [1.83, 9.42, 17.38], [3.79, 6.78, 17.38], [1.83, 1.38, 17.38], [3.79, 4.02, 17.38], [0.98, 6.78, 18.22], [4.64, 9.42, 18.22], [0.98, 4.02, 18.22], [4.64, 1.38, 18.22], [2.81, 2.7, 19.2], [2.81, 8.1, 19.2], [5.62, 5.4, 19.2], [5.62, 0.0, 19.2], [4.64, 4.02, 20.19], [0.98, 1.38, 20.19], [4.64, 6.78, 20.19], [0.98, 9.42, 20.19], [3.79, 1.38, 21.03], [1.83, 4.02, 21.03], [3.79, 9.42, 21.03], [1.83, 6.78, 21.03], [5.62, 8.1, 22.02], [5.62, 2.7, 22.02], [2.81, 0.0, 22.02], [2.81, 5.4, 22.02], [1.83, 9.42, 23.0], [3.79, 6.78, 23.0], [1.83, 1.38, 23.0], [3.79, 4.02, 23.0], [1.11, 6.83, 24.17], [4.94, 9.26, 24.33], [1.04, 4.02, 24.0], [4.62, 1.42, 23.79], [2.79, 2.62, 24.68], [2.85, 8.19, 24.71], [5.61, 5.39, 24.92], [0.04, 0.1, 25.23], [4.41, 4.01, 25.75], [0.71, 1.82, 26.07], [4.62, 6.82, 25.97], [3.23, 9.28, 26.79], [3.16, 1.11, 26.63], [2.16, 4.03, 27.22], [4.64, 8.05, 28.83], [2.06, 6.67, 27.19], [0.62, 8.55, 26.49], [4.88, 2.63, 27.68], [5.44, 10.7, 28.08], [4.8, 5.32, 27.95], [2.44, 9.11, 29.36], [1.15, 7.05, 29.45], [2.53, 1.5, 29.27], [1.26, 3.58, 29.46], [1.88, 6.73, 41.08], [1.88, 3.87, 41.09], [4.7, 8.0, 40.36], [0.48, 5.3, 39.5], [3.31, 5.29, 39.5], [1.89, 8.0, 38.54], [4.7, 3.94, 37.67], [4.7, 6.64, 37.67], [1.88, 5.3, 36.73], [3.29, 8.0, 35.8], [0.48, 7.99, 35.8], [4.69, 5.29, 34.89], [1.9, 6.65, 33.95], [1.91, 3.95, 33.95], [4.71, 7.99, 33.05], [0.49, 5.29, 32.21], [3.3, 5.3, 32.03], [1.9, 8.05, 31.2], [4.75, 3.88, 30.37], [4.69, 6.64, 30.38], [2.07, 5.33, 28.67], [1.88, 1.33, 41.08], [1.88, 9.27, 41.09], [4.7, 2.6, 40.36], [0.48, 10.7, 39.5], [3.31, 10.7, 39.5], [1.89, 2.6, 38.54], [4.7, 9.34, 37.67], [4.7, 1.24, 37.67], [1.88, 10.7, 36.73], [3.29, 2.59, 35.8], [0.48, 2.59, 35.8], [4.69, 10.69, 34.89], [1.87, 1.23, 33.97], [1.87, 9.34, 33.97], [4.73, 2.6, 33.07], [0.49, 10.72, 32.1], [3.3, 10.7, 32.2], [1.94, 2.56, 31.21], [4.7, 9.39, 30.47], [4.61, 1.36, 30.4], [2.5, 10.66, 27.98]], "relaxed_positions_A": [[1.2, 6.76, 6.91], [4.45, 9.42, 6.91], [1.19, 4.03, 6.91], [4.43, 1.35, 6.91], [2.81, 2.69, 7.88], [2.81, 8.1, 7.89], [0.16, 5.4, 7.8], [5.47, 10.8, 7.8], [4.7, 4.04, 8.71], [0.91, 1.36, 8.71], [4.72, 6.76, 8.71], [0.93, 9.44, 8.71], [3.75, 1.38, 9.76], [1.87, 4.01, 9.76], [3.76, 9.42, 9.77], [1.87, 6.78, 9.76], [0.0, 8.1, 10.67], [5.62, 2.7, 10.67], [2.78, 10.8, 10.73], [2.85, 5.4, 10.73], [1.8, 9.42, 11.7], [3.82, 6.78, 11.69], [1.8, 1.38, 11.7], [3.82, 4.02, 11.7], [0.98, 6.78, 12.6], [4.64, 9.42, 12.6], [0.98, 4.02, 12.6], [4.64, 1.38, 12.6], [2.81, 2.7, 13.58], [2.81, 8.1, 13.58], [5.62, 5.4, 13.58], [5.62, 0.0, 13.58], [4.64, 4.02, 14.56], [0.98, 1.38, 14.56], [4.64, 6.78, 14.56], [0.98, 9.42, 14.56], [3.79, 1.38, 15.41], [1.83, 4.02, 15.41], [3.79, 9.42, 15.41], [1.83, 6.78, 15.41], [5.62, 8.1, 16.39], [5.62, 2.7, 16.39], [2.81, 0.0, 16.39], [2.81, 5.4, 16.39], [1.83, 9.42, 17.38], [3.79, 6.78, 17.38], [1.83, 1.38, 17.38], [3.79, 4.02, 17.38], [0.98, 6.78, 18.22], [4.64, 9.42, 18.22], [0.98, 4.02, 18.22], [4.64, 1.38, 18.22], [2.81, 2.7, 19.2], [2.81, 8.1, 19.2], [5.62, 5.4, 19.2], [5.62, 0.0, 19.2], [4.64, 4.02, 20.19], [0.98, 1.38, 20.19], [4.64, 6.78, 20.19], [0.98, 9.42, 20.19], [3.79, 1.38, 21.03], [1.83, 4.02, 21.03], [3.79, 9.42, 21.03], [1.83, 6.78, 21.03], [5.62, 8.1, 22.02], [5.62, 2.7, 22.02], [2.81, 0.0, 22.02], [2.81, 5.4, 22.02], [1.83, 9.42, 23.0], [3.79, 6.78, 23.0], [1.83, 1.38, 23.0], [3.79, 4.02, 23.0], [1.01, 6.88, 23.88], [4.76, 9.26, 24.14], [1.1, 3.92, 23.83], [4.74, 1.38, 23.85], [2.89, 2.67, 24.67], [2.78, 8.02, 24.76], [5.68, 5.34, 24.83], [0.08, -0.1, 25.16], [4.66, 3.85, 25.87], [1.1, 1.34, 26.34], [4.67, 6.75, 26.03], [3.15, 9.32, 26.7], [3.49, 1.16, 26.43], [2.17, 4.15, 27.28], [4.35, 8.07, 28.84], [1.99, 6.68, 27.21], [0.46, 8.5, 26.63], [4.94, 2.53, 27.75], [5.25, 10.62, 28.28], [4.65, 5.28, 27.91], [2.32, 9.55, 29.24], [1.04, 7.29, 29.34], [2.45, 1.4, 29.13], [1.11, 3.55, 29.35], [1.79, 6.8, 41.01], [1.78, 3.94, 41.03], [4.6, 8.07, 40.29], [0.38, 5.37, 39.43], [3.21, 5.37, 39.43], [1.79, 8.07, 38.48], [4.6, 4.01, 37.61], [4.6, 6.71, 37.6], [1.79, 5.37, 36.66], [3.19, 8.07, 35.74], [0.38, 8.07, 35.73], [4.6, 5.36, 34.82], [1.79, 6.71, 33.88], [1.8, 4.02, 33.89], [4.6, 8.05, 32.99], [0.39, 5.34, 32.11], [3.18, 5.33, 31.94], [1.77, 8.17, 31.11], [4.67, 3.86, 30.28], [4.57, 6.57, 30.28], [1.91, 5.43, 28.76], [1.79, 1.4, 41.01], [1.78, 9.34, 41.03], [4.6, 2.67, 40.29], [0.38, 10.77, 39.43], [3.21, 10.77, 39.43], [1.79, 2.67, 38.48], [4.6, 9.41, 37.61], [4.6, 1.31, 37.6], [1.79, 10.77, 36.66], [3.19, 2.66, 35.74], [0.38, 2.66, 35.73], [4.6, 10.77, 34.82], [1.77, 1.33, 33.92], [1.76, 9.41, 33.92], [4.62, 2.67, 33.02], [0.35, 10.78, 32.06], [3.15, 10.79, 32.19], [1.81, 2.6, 31.11], [4.39, 9.4, 30.51], [4.43, 1.48, 30.38], [2.3, 10.84, 27.56]], "largest_force_eV_per_A": 0.057}, "notes_on_the_results": {"warnings": ["The joined cell has rearranged, moving an atom of F in AgAuF₄ by 3.1 Å and an atom of Zr in ZrMo₂ by 1.8 Å, and another search could end elsewhere.", "The crystals have begun to react or mix, and the values include that. These atoms have lost at least half of their shortest bonds to their own crystal, and are bonded to the other: 8 F of AgAuF₄ (from Au to Zr), 1 F of AgAuF₄ (from Au to Mo), 2 Au of AgAuF₄ (from F to Mo) and 1 Zr of ZrMo₂ (from Mo to F)."]}, "run_times": ["structure search with the learned potential PET-MAD and D3 (138 atoms): 437 s on 16 vCPUs (AMD EPYC).", "r²SCAN+rVV10 potentials and edges of a bulk crystal in our DFT code (12 atoms): 5 s on 16 vCPUs (AMD EPYC).", "HSE06 band edges of a bulk crystal in our DFT code (12 atoms): 8 s on 16 vCPUs (AMD EPYC).", "r²SCAN+rVV10 relaxation of a slab in our DFT code, 3 runs (42 to 138 atoms): 160 to 914 s each on 16 vCPUs (Intel Xeon).", "r²SCAN+rVV10 single point of a slab in our DFT code (138 atoms): 649 s on 60 vCPUs (Intel Xeon).", "r²SCAN+rVV10 single point of a slab in our DFT code, 2 runs (42 to 96 atoms): 74 to 194 s each on 16 vCPUs (Intel Xeon)."]}